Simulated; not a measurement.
{"subject": "Segregation of Al to the Σ3 (112)[1-10] symmetric tilt boundary of Rh (fcc)", "series": ["Guests at the Σ3 (112)[1-10] symmetric tilt boundary of Rh (fcc), in which the guest changes", "Al at the grain boundaries of Rh (fcc), in which the boundary changes", "Al at the Σ3 (112)[1-10] symmetric tilt boundary of fcc metals, in which the host changes"], "method": "Plane-wave PAW r²SCAN, at a cutoff of 450 eV, with no spin–orbit coupling, zero-point energy or entropy. The periodic cell has 128 sites and one guest for every 0.71 nm² of the boundary, 8.5 Å from its images. Its size is fixed, and its second boundary, whose atoms are held, is 12.6 Å away. The learned potential PET-MAD proposed forms at the boundary from 20 starts. r²SCAN relaxed 6 of those forms, mostly the likeliest to be lowest. The perfect crystal, in a cell of 108 sites, was searched likewise. The starts had the guest both on sites and in holes, and an atom that it replaces goes to the perfect crystal. A guest beside a vacancy wasn't tried, and a large one may lie lower there. Relaxations ran to 0.015 eV/Å, looser than the program's default, on 5 k-points with a Gaussian smearing of 0.25 eV. Each energy is a single point on 33 k-points, at a smearing of 0.15 eV, with a search for lower electronic states, extrapolated to no smearing. In those the program solves a few k-points and interpolates to the rest, which isn't its default, and the search's trials take a coarser mesh. The other cells' meshes are about as dense. The other methods are such single points on r²SCAN's lowest structures, scaled to their own volume of Rh: PBEsol (360 eV, lengths × 0.9943) and RPBE (360 eV, lengths × 1.0142). Neighbours are an element's atoms up to 1.25 times as far as its nearest. A segregation energy is a form's energy less that of the guest's lowest form in the perfect crystal, so a negative one means that the boundary binds it. Whether the guest would dissolve or precipitate isn't tested.", "known_errors": "In our tests on 14 cases in metals, twice the area moved the lowest segregation energy by 0.04 eV on average (6% of the mean size, and at most 0.20 eV), and the change in the work of separation by 0.05 eV on average (5% of the mean size, and at most 0.39 eV). Harder searches on other potentials found a form over 0.05 eV lower, in the bulk or at the boundary, in none of 40 random cases, and on the faces in 1 of 40.", "lab_check": "This sort missed its lab check, of segregation energies in metals. Differences between guests' enthalpies in one metal were off by 0.43 eV, or 139% of their measured size. The median of three of our higher-energy boundaries stood for a polycrystal. Ours is the lowest site's energy at 0 K, while a measurement is made hot, and averages over many sites.", "clean_boundary": {"method": "r²SCAN", "crystal": "fcc", "sigma": 3, "disorientation_deg": 60.0, "energy_J_m2": 0.969, "excess_volume_A": 0.21, "work_of_separation_J_m2": 4.25, "roomiest_hole_radius_A": 2.03, "roomiest_hole_radius_in_the_bulk_A": 1.9, "repeat_in_coincidence_cells": 1, "found_by": "A search of 2,551 trials on interatomic potentials, ranked by the learned PET-MAD, varied the grains' slide, the boundary's number of atoms and its repeat, at the crystal's composition. r²SCAN relaxed the lowest candidates, and this is the lowest of those that ended soundly, or the simplest that ties with it."}, "in_the_perfect_crystal": [{"form": "in place of Rh", "r²SCAN": {"site_without_the_guest": {"neighbours": "12 Rh at a mean 2.69 Å", "Voronoi_volume_A3": 13.7}, "guest_to_neighbours_A": {"Rh": [2.68, 2.68, 2.68, 2.68, 2.68, 2.68, 2.68, 2.68, 2.68, 2.68, 2.68, 2.68]}, "guest_Voronoi_volume_A3": 13.6, "largest_move_of_the_host_A": 0.01, "guest_Bader_charge_e": 2.13}}], "at_the_boundary": [{"form": "in place of Rh, 1.4 Å from the plane", "such_places_per_nm2": 11.31, "r²SCAN": {"site_without_the_guest": {"neighbours": "11 Rh at a mean 2.65 Å", "Voronoi_volume_A3": 13.8}, "guest_to_neighbours_A": {"Rh": [2.57, 2.57, 2.61, 2.61, 2.63, 2.63, 2.63, 2.68, 2.68, 2.72, 2.72]}, "guest_Voronoi_volume_A3": 13.6, "largest_move_of_the_host_A": 0.04, "guest_Bader_charge_e": 2.12, "segregation_energy_eV": -0.09}}, {"form": "in place of Rh, 3.6 Å from the plane", "such_places_per_nm2": 11.31, "r²SCAN": {"site_without_the_guest": {"neighbours": "12 Rh at a mean 2.69 Å", "Voronoi_volume_A3": 13.7}, "guest_to_neighbours_A": {"Rh": [2.63, 2.63, 2.64, 2.64, 2.66, 2.66, 2.66, 2.7, 2.7, 2.7, 2.71, 2.79]}, "guest_Voronoi_volume_A3": 13.6, "largest_move_of_the_host_A": 0.03, "guest_Bader_charge_e": 2.12, "segregation_energy_eV": -0.02}}, {"form": "in place of Rh, 0.5 Å from the plane", "such_places_per_nm2": 11.31, "r²SCAN": {"site_without_the_guest": {"neighbours": "10 Rh at a mean 2.65 Å", "Voronoi_volume_A3": 14.6}, "guest_to_neighbours_A": {"Rh": [2.55, 2.55, 2.62, 2.62, 2.65, 2.65, 2.69, 2.7, 2.7, 2.74]}, "guest_Voronoi_volume_A3": 14.5, "largest_move_of_the_host_A": 0.04, "guest_Bader_charge_e": 2.05, "segregation_energy_eV": 0.03}}, {"form": "in place of Rh, 2.8 Å from the plane (the tightest site)", "such_places_per_nm2": 11.31, "r²SCAN": {"site_without_the_guest": {"neighbours": "12 Rh at a mean 2.68 Å", "Voronoi_volume_A3": 13.6}, "guest_to_neighbours_A": {"Rh": [2.61, 2.63, 2.66, 2.66, 2.66, 2.66, 2.68, 2.68, 2.69, 2.69, 2.7, 2.7]}, "guest_Voronoi_volume_A3": 13.5, "largest_move_of_the_host_A": 0.03, "guest_Bader_charge_e": 2.13, "segregation_energy_eV": 0.08}}, {"form": "in place of Rh, 2.0 Å from the plane (the roomiest site)", "such_places_per_nm2": 11.31, "r²SCAN": {"site_without_the_guest": {"neighbours": "11 Rh at a mean 2.70 Å", "Voronoi_volume_A3": 14.8}, "guest_to_neighbours_A": {"Rh": [2.63, 2.66, 2.66, 2.68, 2.68, 2.69, 2.69, 2.74, 2.75, 2.75, 2.82]}, "guest_Voronoi_volume_A3": 14.9, "largest_move_of_the_host_A": 0.05, "guest_Bader_charge_e": 2.0, "segregation_energy_eV": 0.14}}, {"form": "interstitial, 0.5 Å from the plane", "such_places_per_nm2": 11.31, "r²SCAN": {"nearest_site_of_the_clean_cell_A": 1.98, "guest_to_neighbours_A": {"Rh": [2.26, 2.28, 2.28, 2.4, 2.4, 2.42, 2.42, 2.71]}, "guest_Voronoi_volume_A3": 11.3, "largest_move_of_the_host_A": 0.28, "guest_Bader_charge_e": 2.21, "segregation_energy_eV": 1.48}}], "lowest_form": {"segregation_energy_eV": {"r²SCAN": -0.09, "PBEsol": -0.12, "RPBE": -0.09}, "agreement": "The methods agree on the sign. In r²SCAN, PBEsol and RPBE the boundary binds the guest. They span 0.03 eV, or 25% of the largest."}, "cohesion": {"method": "The cell is parted at the weakest cut that was found for the clean boundary (others may be as weak) by 13 Å of vacuum, with a dipole correction, and relaxed. The change in the work of separation is the guest's energy on the faces less that in its lowest form at the boundary (Rice and Wang's measure), so a positive one strengthens it and a negative one embrittles it. This is ideal brittle parting, with no plasticity, and it matters only as far as the guest gathers there. r²SCAN relaxed 4 of the potential's forms on the faces.", "lab_check": "This sort passed its lab check, of the sign of a guest's effect on cohesion in metals. Most of those measurements are loose, and the size of the change is unchecked.", "with_the_guest_in_its_lowest_form_on_or_just_under_either_face": {"form": "in place of Rh, 0.7 Å beneath the outermost plane of a face, though open to the vacuum", "r²SCAN": {"site_without_the_guest": {"neighbours": "9 Rh at a mean 2.66 Å"}, "guest_to_neighbours_A": {"Rh": [2.58, 2.58, 2.62, 2.62, 2.66, 2.66, 2.7, 2.7, 2.71]}, "largest_move_of_the_host_A": 0.08, "guest_Bader_charge_e": 1.92, "change_in_work_function_eV": -0.07, "segregation_energy_eV": -0.37}, "change_in_work_of_separation_eV_per_guest": {"r²SCAN": -0.28, "PBEsol": -0.32, "RPBE": -0.19}, "at_this_coverage": {"r²SCAN": {"J_m2": -0.06, "percent_of_the_clean_work": -1.5}}, "agreement": "The methods agree on the sign. In r²SCAN, PBEsol and RPBE it lowers the work of separation of the boundary. They span 0.13 eV, or 41% of the largest."}, "with_the_guest_left_where_that_cut_finds_it": "the same form"}, "structure": {"about": "The lowest form at the boundary, relaxed in r²SCAN, in Å, from the guest outwards. The boundary is normal to z.", "cell": [[5.375, 6.583, 0.0], [-5.375, 6.583, 0.0], [0.0, 0.0, 25.238]], "atoms": "Al 0.00 0.00 0.00; Rh 1.32 1.16 1.87; Rh -1.32 1.16 1.87; Rh 1.35 -2.08 0.81; Rh -1.35 -2.08 0.81; Rh 0.00 -2.18 -1.47; Rh -1.35 0.03 -2.26; Rh 1.35 0.03 -2.26; Rh -1.34 2.24 -0.61; Rh 1.34 2.24 -0.61; Rh -2.72 0.01 0.01; Rh 2.72 0.01 0.01; Rh 0.00 2.21 -2.97; Rh -2.68 -2.17 -1.46; Rh 2.68 -2.17 -1.46; Rh -1.34 -1.07 3.34; Rh 1.34 -1.07 3.34; Rh 0.00 -3.28 2.67; Rh 0.00 3.28 2.69; Rh 0.00 1.10 4.16; Rh -1.34 -2.17 -3.79; Rh 1.34 -2.17 -3.79; Rh -1.34 -4.33 -0.61; Rh 1.34 -4.33 -0.61; Rh -2.68 2.22 -2.97; Rh 2.69 2.22 -2.97; Rh 0.00 0.02 -4.58; Rh 4.02 1.17 1.89; Rh -4.02 1.17 1.89; Rh 4.03 0.03 -2.29; Rh -4.03 0.03 -2.29; Rh 0.00 4.40 -1.45; Rh 1.34 4.47 0.83; Rh -1.34 4.47 0.83; Rh -2.68 -3.28 2.70; Rh 2.68 -3.28 2.70; Rh 2.69 1.11 4.17; Rh -2.69 1.11 4.17; Rh 0.00 -4.38 -2.98; Rh -4.03 -1.06 3.33; Rh 4.03 -1.06 3.33; Rh -2.69 0.02 -4.61; Rh 2.69 0.02 -4.61; Rh 0.00 -1.08 5.70; Rh -1.34 2.22 -5.30; Rh 1.34 2.22 -5.30; Rh -1.35 4.41 -3.79; Rh 1.35 4.41 -3.79; Rh 1.34 -3.27 5.00; Rh -1.34 -3.27 5.00; Rh 1.35 3.31 4.99; Rh -1.35 3.31 4.99; Rh -2.69 -1.08 5.69; Rh 2.69 -1.08 5.69; Rh 0.00 -2.17 -6.11; Rh 0.00 -6.56 0.01; Rh -1.34 1.11 6.50; Rh 1.34 1.11 6.50; Rh 0.00 -5.47 4.16; Rh -1.34 -4.36 -5.31; Rh 1.35 -4.36 -5.31; Rh -2.69 -2.18 -6.11; Rh 2.69 -2.18 -6.11; Rh -1.34 0.01 -6.93; Rh 1.34 0.01 -6.93; Rh 0.00 4.41 -6.11; Rh -4.03 1.11 6.50; Rh 4.03 1.11 6.50; Rh 0.00 5.50 5.69; Rh 0.00 2.20 -7.62; Rh -4.03 0.01 -6.92; Rh 0.00 -6.56 -4.59; Rh 4.03 0.01 -6.92; Rh 0.00 3.30 7.30; Rh 0.00 -3.28 7.31; Rh -1.34 -1.08 8.02; Rh 1.35 -1.08 8.02; Rh -2.68 2.20 -7.62; Rh 2.69 2.20 -7.62; Rh -2.69 -3.28 7.31; Rh 2.69 -3.28 7.31; Rh 0.00 -4.38 -7.62; Rh -1.34 -2.17 -8.45; Rh 1.35 -2.17 -8.45; Rh 0.00 1.11 8.82; Rh -4.03 -1.08 8.02; Rh 4.03 -1.08 8.02; Rh -2.69 1.11 8.82; Rh 0.00 -0.01 -9.29; Rh 2.69 1.11 8.82; Rh -1.34 4.41 -8.45; Rh 1.35 4.41 -8.45; Rh -2.68 -0.01 -9.29; Rh 2.69 -0.01 -9.29; Rh -1.34 2.22 -9.92; Rh 1.35 2.22 -9.92; Rh -1.34 -3.28 9.64; Rh 1.34 -3.28 9.64; Rh -1.34 3.30 9.64; Rh 1.35 3.30 9.64; Rh 0.00 -5.47 8.82; Rh 0.00 -1.09 10.33; Rh -2.69 -1.09 10.33; Rh 2.69 -1.09 10.33; Rh -1.34 -4.37 -9.92; Rh 1.35 -4.37 -9.92; Rh 0.00 -2.24 -10.73; Rh -2.68 -2.24 -10.73; Rh 2.69 -2.24 -10.73; Rh -1.34 1.11 11.16; Rh 1.35 1.11 11.16; Rh 0.00 6.58 -9.29; Rh 0.00 4.34 -10.73; Rh 0.00 5.49 10.33; Rh 0.00 1.05 -11.79; Rh -4.03 1.12 11.16; Rh 4.03 1.11 11.16; Rh -2.68 1.05 -11.79; Rh 2.69 1.05 -11.79; Rh 0.00 3.28 12.00; Rh 0.00 -3.30 12.00; Rh -1.34 -1.08 -12.61; Rh 1.35 -1.08 -12.61; Rh -2.68 3.28 12.00; Rh 2.69 3.28 12.00; Rh 0.00 -5.53 -11.79; Rh -4.03 -1.08 -12.61; Rh 4.03 -1.08 -12.61"}, "run_times": ["relaxations with the learned potential PET-MAD, which propose the guest's sites, 3 runs (108 to 128 atoms): 75 to 133 s each on 16 vCPUs (AMD EPYC, Intel Xeon).", "r²SCAN relaxation, 11 runs (108 to 129 atoms): 100 to 349 s each on 8 vCPUs (AMD EPYC, Intel Xeon).", "r²SCAN single point, with a search for lower electronic states, in the DFT code, 2 runs (108 to 128 atoms): 33 to 144 s each on one H200.", "r²SCAN single point, with a search for lower electronic states, in the DFT code, 10 runs (108 to 129 atoms): 384 to 2,857 s each on 16 vCPUs (AMD EPYC, Intel Xeon, Intel Xeon 6975P-C).", "PBEsol stresses of the perfect crystal, for its lattice, in the DFT code (1 atoms): 6 s on 16 vCPUs (AMD EPYC).", "PBEsol single point, with a search for lower electronic states, in the DFT code, 2 runs (108 atoms): 144 to 187 s each on 8 vCPUs (AMD EPYC).", "RPBE stresses of the perfect crystal, for its lattice, in the DFT code (1 atoms): 5 s on 16 vCPUs (AMD EPYC).", "RPBE single point, with a search for lower electronic states, in the DFT code, 2 runs (108 atoms): 247 to 301 s each on 8 vCPUs (AMD EPYC).", "PBEsol single point, with a search for lower electronic states, in the DFT code, 3 runs (128 atoms): 714 to 1,184 s each on 16 vCPUs (AMD EPYC, Intel Xeon).", "PBEsol single point, with a search for lower electronic states, in the DFT code (128 atoms): 25 s on one H200.", "RPBE single point, with a search for lower electronic states, in the DFT code, 3 runs (128 atoms): 710 to 1,604 s each on 16 vCPUs (Intel Xeon).", "RPBE single point, with a search for lower electronic states, in the DFT code (128 atoms): 21 s on one H200.", "r²SCAN relaxation, 6 runs (128 to 129 atoms): 321 to 1,553 s each on 16 vCPUs (AMD EPYC, Intel Xeon, Intel Xeon Platinum 8375C)."]}